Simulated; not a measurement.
{"material": "Pn-3m SiC₂N₄(110) on Imma Ca₃GeO(001)", "family": "junctions of semiconductors and insulators", "design": {"substrate": "Ca3GeO", "film": "SiC2N4", "fit": 1}, "method": "One abrupt interface between two stoichiometric slabs in vacuum, at 0 K, with the film strained to the substrate. Indices are on the axes of each space group's standard setting. Each crystal was relaxed beforehand in r²SCAN+rVV10 in VASP. The learned potential PET-MAD ranked its faces and endings, and with D3 chose the arrangement, and but for magnetic metals and some other magnets set the film's thinning and inner displacements and each slab's far face, which DFT holds as they are. r²SCAN+rVV10 in our DFT code (PAW, 480 eV, dipole correction) relaxed up to 6 Å on each side of the interface, and the same atoms of each slab alone, for up to three pairs of endings. The values are those of the pair with the highest work of separation less the cost of its two cuts, which is the potential's less what the bare slabs gain in DFT. Band edges are those of the unstrained bulk crystals in HSE06, plus any spin–orbit shift from r²SCAN in VASP, lined up by the atoms' potentials in each slab's middle, and followed to the interface along any field there.", "check_against_measurements": {"summary": "The valence offsets were compared with published measurements on 103 pairs, whatever face was measured, and the conduction offsets on 40, many of them derived from measured gaps. They were 0.91 and 0.93 eV off (root mean square). Half of the valence offsets were within 0.38 eV, but 19 missed by over 1 eV, and the worst by 3.9 eV. Sorted afterwards, those with a face that is said to be made neutral by a partly filled plane, or with a warning of a field, did no better than predicting no change, and those with a gap of over 6 eV were about 1.2 eV off. The work and the dipole are unchecked. About a fifth of the library was added after this comparison: most of its magnets, ordered alloys and semimetals, every crystal of over 24 atoms, and those with Pr, Nd or a noble gas.", "properties": {"valence offset": {"bar": "missed, with a mean error in a change of 0.92 eV, against a bar of 0.35 and 1.76 for predicting no change", "least_change_taken_as_resolved": "0.95 eV"}, "conduction offset": {"bar": "missed, with a mean error in a change of 0.70 eV, against a bar of 0.35 and 1.42 for predicting no change", "least_change_taken_as_resolved": "0.95 eV"}}}, "known_limit": "Our DFT code often warns that a k-mesh, which is shifted off Γ, lacks the crystal's symmetry. For 107 bulk crystals with that warning, the HSE06 gaps were within 0.1 eV of VASP's. Its effect on the slabs is untested.", "warnings": ["Nothing tests how far the two crystals would react in time, or whether this interface could be grown. Other faces, endings or oxygen contents can give very different values."], "caution": "Some of these results are doubtful; see the notes after them.", "substrate": {"formula": "Ca3GeO", "space_group": "Imma", "lattice_lengths_A": [6.639, 9.387, 6.67], "face": "(001)", "cells_in_the_ending": 1, "outer_planes_before_relaxing": "Ca₂, CaGe₂O₂ at 1.6 Å, Ca at 2.0 Å (the cut goes through a plane of Ca₄, and leaves it partly filled, with Ca₂)", "on_the_relaxed_bare_face": "each element's outermost atom lies at a depth of 0.0 Å for Ca, 1.2 Å for O and 1.4 Å for Ge", "hse06_gap_eV": 0.61, "r2scan_rvv10_gap_without_spin_orbit_coupling_eV": 0.4, "spin_orbit_coupling_included": true, "bare_ionisation_energy_eV": 1.95, "bare_electron_affinity_eV": 1.34}, "film": {"formula": "SiC2N4", "space_group": "Pn-3m", "lattice_lengths_A": [6.639, 6.639, 6.639], "face": "(110)", "cells_in_the_ending": 1, "outer_planes_before_relaxing": "N, C at 1.0 Å, N at 2.0 Å (the cut goes through a plane of N₂, and leaves it partly filled, with N)", "on_the_relaxed_bare_face": "each element's outermost atom lies at a depth of 0.0 Å for N, 0.0 Å for C and 0.7 Å for Si", "note": "The lattice lengths are the unstrained crystal's, and the bare levels the strained film's.", "hse06_gap_eV": 5.56, "r2scan_rvv10_gap_without_spin_orbit_coupling_eV": 4.79, "spin_orbit_coupling_included": false, "bare_ionisation_energy_eV": 7.19, "bare_electron_affinity_eV": 1.63}, "fit": "1 cell of SiC₂N₄(110) on 1 of Ca₃GeO(001), with [001] along [100], in 62.3 Å² and 126 atoms; the film is strained by +0.0% and +0.0% in the plane and +0.5% along its normal", "values": {"valence_offset_eV": -3.12, "conduction_offset_eV": 1.83, "work_of_separation_J_per_m2": 1.05, "shortest_distance_across_A": 2.48, "interface_dipole_eV": 2.12, "alignment": "straddling (type I), with the lower conduction edge in Ca₃GeO and the higher valence edge in Ca₃GeO"}, "standard_errors": {"valence_offset_eV": 0.08, "conduction_offset_eV": 0.08, "interface_dipole_eV": 0.08}, "definitions": {"valence_offset_eV": "The film's valence edge less the substrate's.", "conduction_offset_eV": "The film's conduction edge less the substrate's.", "work_of_separation_J_per_m2": "The energy to part the interface into two relaxed slabs, with the film still strained.", "shortest_distance_across_A": "The shortest distance between an atom of the substrate and one of the film.", "interface_dipole_eV": "How far joining raises the film's levels against the substrate's, from where a common vacuum level puts them.", "standard_errors": "Rough allowances for tied endings, a field in a slab, charge in r²SCAN's bands or a semimetal's gap on the k-mesh. They aren't statistical, and leave out the method's own error."}, "search": ["the learned potential PET-MAD, with D3's dispersion, relaxed 32 placings, and has a work of separation of 1.69 J/m² for this one", "Ca₃GeO ends, before relaxing and in one cell of its face, in Ca₂, CaGe₂O₂ at 1.6 Å, Ca at 2.0 Å (the cut goes through a plane of Ca₄, and leaves it partly filled, with Ca₂)", "SiC₂N₄ ends, before relaxing and in one cell of its face, in N, C at 1.0 Å, N at 2.0 Å (the cut goes through a plane of N₂, and leaves it partly filled, with N)"], "other_endings": [], "bonding": "shortest distance across 2.48 Å (N–Ca, the film's atom first); contacts within 1.17 times their covalent radii and 0.7 Å of both atoms' shortest: N–Ca 8.0 per nm² at 2.48–2.56 Å, C–Ca 3.2 per nm² at 2.92 Å, Si–Ca 1.6 per nm² at 3.33 Å", "structure": {"cell_A": [[6.639, 0.0, 0.0], [0.0, 9.387, 0.0], [0.0, 0.0, 56.0]], "symbols": "Ca Ca Ca Ge O O Ge Ca Ca Ca Ca Ca Ca Ge O O Ge Ca Ca Ca Ca Ca Ca Ge O O Ge Ca Ca Ca Ca Ca Ca Ge O O Ge Ca Ca Ca Ca Ca Ca Ge O O Ge Ca Ca Ca Ca Ca Ca Ge O O Ge Ca Ca Ca Ca Ca Ca Ge O O Ge Ca Ca Ca N C N Si Si C C N N N N N N C C N N Si Si C C N N N N N N C C N N Si Si C C N N N N N N C C N N Si Si C C N N N N N C N", "substrate_atoms": 70, "positions_from_the_learned_potential_A": [[4.46, 4.69, 7.06], [4.46, 0.01, 7.06], [0.17, 7.04, 8.09], [3.39, 2.35, 8.41], [6.44, 4.72, 8.26], [6.44, 9.36, 8.26], [3.42, 7.04, 8.47], [0.06, 2.35, 8.34], [1.78, 9.32, 9.76], [1.78, 4.76, 9.76], [5.14, 4.85, 10.15], [5.14, 9.23, 10.15], [3.33, 2.35, 11.4], [0.08, 7.04, 11.61], [3.33, 0.01, 11.64], [3.33, 4.68, 11.64], [0.03, 2.35, 11.61], [3.24, 7.04, 11.82], [4.98, 4.49, 13.28], [4.98, 0.21, 13.28], [1.66, 0.21, 13.28], [1.66, 4.49, 13.28], [0.0, 7.04, 14.66], [3.32, 2.35, 14.94], [0.0, 4.69, 14.95], [0.0, 0.0, 14.95], [3.32, 7.04, 14.96], [0.0, 2.35, 15.23], [1.66, 9.18, 16.61], [1.66, 4.9, 16.61], [4.98, 4.9, 16.61], [4.98, 9.18, 16.61], [3.32, 2.35, 18.0], [0.0, 7.04, 18.27], [3.32, 0.0, 18.28], [3.32, 4.69, 18.28], [0.0, 2.35, 18.29], [3.32, 7.04, 18.57], [4.98, 4.49, 19.95], [4.98, 0.21, 19.95], [1.66, 0.21, 19.95], [1.66, 4.49, 19.95], [0.0, 7.04, 21.33], [3.32, 2.35, 21.61], [0.0, 4.69, 21.62], [0.0, 0.0, 21.62], [3.32, 7.04, 21.63], [0.0, 2.35, 21.9], [1.66, 9.18, 23.29], [1.66, 4.9, 23.29], [4.98, 4.9, 23.29], [4.98, 9.18, 23.29], [3.26, 2.35, 24.75], [0.0, 7.04, 24.86], [3.34, 9.38, 24.88], [3.34, 4.7, 24.88], [0.05, 2.35, 24.87], [3.31, 7.04, 25.16], [5.14, 4.49, 26.52], [5.14, 0.2, 26.52], [1.8, 0.15, 26.87], [1.81, 4.54, 26.87], [0.19, 7.04, 28.26], [3.46, 2.34, 28.08], [6.55, 4.65, 28.27], [6.55, 0.04, 28.27], [3.33, 7.04, 28.03], [0.2, 2.34, 28.85], [4.75, 4.94, 29.73], [4.71, 9.15, 29.74], [6.34, 1.75, 48.94], [0.11, 1.84, 47.84], [0.48, 1.94, 46.63], [1.65, 1.94, 45.53], [4.44, 6.64, 45.08], [3.07, 8.82, 45.69], [3.52, 4.12, 45.38], [3.4, 7.62, 45.87], [2.69, 0.53, 45.57], [4.36, 5.02, 45.15], [2.79, 3.23, 45.59], [5.65, 7.31, 44.18], [1.09, 2.01, 43.92], [6.41, 6.74, 43.39], [0.1, 1.78, 43.28], [0.51, 6.25, 42.61], [5.77, 1.55, 42.61], [1.47, 6.26, 41.24], [4.82, 1.57, 41.23], [3.14, 3.92, 41.23], [3.14, 8.61, 41.24], [3.93, 3.01, 41.24], [2.36, 4.82, 41.23], [3.94, 0.12, 41.23], [2.36, 7.7, 41.24], [5.77, 1.56, 39.85], [0.52, 6.24, 39.86], [6.46, 1.56, 38.87], [6.46, 6.23, 38.88], [0.51, 1.55, 37.89], [5.77, 6.24, 37.89], [1.47, 1.57, 36.52], [4.82, 6.26, 36.51], [3.14, 8.61, 36.51], [3.14, 3.92, 36.52], [3.93, 7.7, 36.52], [2.36, 0.13, 36.51], [3.94, 4.81, 36.51], [2.36, 3.01, 36.52], [5.84, 6.25, 35.14], [0.54, 1.53, 35.09], [0.3, 6.63, 34.85], [6.49, 1.99, 34.22], [1.42, 7.01, 34.56], [5.76, 2.42, 33.35], [2.31, 7.12, 33.15], [5.15, 2.36, 31.75], [3.62, 4.7, 32.43], [3.7, 0.02, 32.56], [4.02, 3.76, 31.77], [3.23, 5.7, 32.99], [4.04, 0.92, 31.81], [3.37, 8.46, 33.24], [1.34, 7.35, 31.79], [0.28, 7.17, 31.21], [5.92, 7.04, 30.53]], "relaxed_positions_A": [[4.46, 4.69, 7.06], [4.46, 0.01, 7.06], [0.17, 7.04, 8.09], [3.39, 2.35, 8.41], [6.44, 4.72, 8.26], [6.44, 9.36, 8.26], [3.42, 7.04, 8.47], [0.06, 2.35, 8.34], [1.78, 9.32, 9.76], [1.78, 4.76, 9.76], [5.14, 4.85, 10.15], [5.14, 9.23, 10.15], [3.33, 2.35, 11.4], [0.08, 7.04, 11.61], [3.33, 0.01, 11.64], [3.33, 4.68, 11.64], [0.03, 2.35, 11.61], [3.24, 7.04, 11.82], [4.98, 4.49, 13.28], [4.98, 0.21, 13.28], [1.66, 0.21, 13.28], [1.66, 4.49, 13.28], [0.0, 7.04, 14.66], [3.32, 2.35, 14.94], [0.0, 4.69, 14.95], [0.0, 0.0, 14.95], [3.32, 7.04, 14.96], [0.0, 2.35, 15.23], [1.66, 9.18, 16.61], [1.66, 4.9, 16.61], [4.98, 4.9, 16.61], [4.98, 9.18, 16.61], [3.32, 2.35, 18.0], [0.0, 7.04, 18.27], [3.32, 0.0, 18.28], [3.32, 4.69, 18.28], [0.0, 2.35, 18.29], [3.32, 7.04, 18.57], [4.98, 4.49, 19.95], [4.98, 0.21, 19.95], [1.66, 0.21, 19.95], [1.66, 4.49, 19.95], [0.0, 7.04, 21.33], [3.32, 2.35, 21.61], [0.0, 4.69, 21.62], [0.0, 0.0, 21.62], [3.32, 7.04, 21.63], [0.0, 2.35, 21.9], [1.66, 9.18, 23.29], [1.66, 4.9, 23.29], [4.98, 4.9, 23.29], [4.98, 9.18, 23.29], [3.31, 2.35, 24.78], [0.01, 7.04, 24.87], [3.33, 9.38, 24.9], [3.33, 4.7, 24.9], [0.04, 2.34, 24.9], [3.26, 7.04, 25.09], [5.13, 4.63, 26.51], [5.13, 0.05, 26.51], [1.79, 0.13, 26.84], [1.8, 4.56, 26.84], [0.28, 7.04, 28.33], [3.59, 2.34, 28.0], [6.56, 4.68, 28.27], [6.55, 0.0, 28.28], [3.41, 7.04, 27.96], [0.06, 2.34, 28.72], [4.72, 4.98, 29.71], [4.69, 9.11, 29.71], [6.37, 1.76, 48.96], [0.14, 1.86, 47.86], [0.51, 1.95, 46.65], [1.68, 1.95, 45.55], [4.47, 6.66, 45.1], [3.11, 8.83, 45.72], [3.56, 4.14, 45.41], [3.43, 7.64, 45.9], [2.72, 0.55, 45.59], [4.39, 5.04, 45.17], [2.82, 3.25, 45.62], [5.69, 7.33, 44.21], [1.13, 2.02, 43.95], [6.45, 6.76, 43.41], [0.13, 1.8, 43.3], [0.54, 6.26, 42.64], [5.8, 1.57, 42.64], [1.5, 6.28, 41.26], [4.85, 1.58, 41.26], [3.18, 3.93, 41.26], [3.18, 8.63, 41.27], [3.97, 3.02, 41.26], [2.39, 4.84, 41.26], [3.98, 0.14, 41.25], [2.39, 7.72, 41.27], [5.8, 1.58, 39.88], [0.55, 6.26, 39.88], [6.49, 1.58, 38.9], [6.49, 6.25, 38.9], [0.54, 1.57, 37.92], [5.8, 6.26, 37.92], [1.5, 1.58, 36.54], [4.85, 6.28, 36.54], [3.18, 8.63, 36.54], [3.18, 3.93, 36.55], [3.97, 7.72, 36.54], [2.39, 0.15, 36.54], [3.98, 4.83, 36.53], [2.39, 3.02, 36.55], [5.88, 6.27, 35.19], [0.55, 1.55, 35.16], [0.35, 6.63, 34.87], [6.55, 2.0, 34.24], [1.46, 6.96, 34.55], [5.89, 2.44, 33.33], [2.35, 7.12, 33.12], [5.24, 2.36, 31.72], [3.69, 4.71, 32.43], [3.76, 0.02, 32.58], [4.1, 3.74, 31.81], [3.29, 5.72, 32.95], [4.15, 0.93, 31.86], [3.39, 8.46, 33.24], [1.34, 7.36, 31.8], [0.27, 7.17, 31.24], [5.9, 7.03, 30.59]], "largest_force_eV_per_A": 0.068}, "notes_on_the_results": {"warnings": ["The slab of Ca₃GeO carries a field, by which its levels are put 0.12 eV higher at the interface than in its middle. The values are less sure for that.", "Ca₃GeO's bare levels, and so the dipole, are those of its partly filled plane, and may be far from a real surface's. So may the line-up, where the crystals hardly bond.", "The slab of SiC₂N₄ carries a field, by which its levels are put 0.49 eV higher at the interface than in its middle. The values are less sure for that.", "Alone, the slab of SiC₂N₄ has states deep in its gap, as a face that isn't fully reconstructed does. Its bare levels, the dipole and the work may therefore be far from a real surface's, and so may the line-up where the crystals hardly bond.", "The joined cell has next to no gap in r²SCAN, so the offsets depend on how the states there are filled.", "The joined cell has rearranged, moving an atom of N in SiC₂N₄ by 2.3 Å, and another search could end elsewhere.", "Alone, the slab of SiC₂N₄ has rearranged, moving an atom of N by 3.5 Å. Its bare levels are that slab's, and the work is measured against it.", "In the joined cell, through much of the slab of SiC₂N₄, some distances between neighbours have changed by about 0.9 Å beyond any strain, so it may no longer have the structure that is named."]}, "run_times": ["structure search with the learned potential PET-MAD and D3 (126 atoms): 463 s on 16 vCPUs (AMD EPYC).", "r²SCAN+rVV10 potentials and edges of a bulk crystal in our DFT code, 2 runs (10 to 14 atoms): 5 to 11 s each on 16 vCPUs (AMD EPYC).", "HSE06 band edges of a bulk crystal in our DFT code, 2 runs (10 to 14 atoms): 7 to 8 s each on 16 vCPUs (AMD EPYC).", "r²SCAN+rVV10 relaxation of a slab in our DFT code, 2 runs (56 to 126 atoms): 137 to 504 s each on 16 vCPUs (AMD EPYC, Intel Xeon).", "r²SCAN+rVV10 single point of a slab in our DFT code, 2 runs (56 to 126 atoms): 17 to 153 s each on 16 vCPUs (AMD EPYC).", "r²SCAN+rVV10 relaxation of a slab in our DFT code (70 atoms): 338 s on 16 vCPUs (AMD EPYC).", "r²SCAN+rVV10 single point of a slab in our DFT code (70 atoms): 177 s on 16 vCPUs (AMD EPYC)."]}